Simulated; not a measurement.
{"formula": "BaCu2F8", "space_group": "I-4", "property": "elastic stiffness", "method": {"name": "r²SCAN, from the stresses under strains of about 1% with the atoms relaxed, at 0 K", "program": "dft", "known_error": "In our tests of r²SCAN on semiconductors and insulators without moments, the bulk modulus was typically 6% from the measured one (167 crystals), and the shear modulus 4%, mostly too high (57)."}, "notes": ["The constants are the independent ones, in Voigt's notation, with x along a and y in the plane of a and b.", "The first three moduli are a polycrystal's, as Hill's means of Reuss's and Voigt's bounds, and they give the sound speeds and the Debye temperature. The hydrostatic bulk modulus is a single crystal's, in the limit of zero pressure. The minimum conductivity is Cahill's estimate of what vibrations alone would carry in the same solid fully disordered, at high temperature, and isn't the crystal's.", "An elastically stable crystal can still have unstable vibrations.", "The remaining notes are on the crystal's structure and ground state.", "In our tests on oxides and fluorides of Cu or Ag that is beyond divalent, the gap in r²SCAN was typically 45 to 65% narrower than HSE06's, which may itself be too wide."], "caution": "The crystal's structure or ground state is in some doubt; see the notes after the results.", "structure": {"cell": {"a": 9.422, "c": 7.139}, "sites": [["Ba", "2a", 0, 0, 0], ["Ba", "2c", 0, 0.5, 0.25], ["Cu", "8g", 0.1611, 0.2127, 0.6198], ["F", "8g", 0.0139, 0.8211, 0.689], ["F", "8g", 0.0497, 0.7904, 0.2799], ["F", "8g", 0.1199, 0.6154, 0.9611], ["F", "8g", 0.1632, 0.2608, 0.0441]], "relaxed_in": "r²SCAN", "starting_structure": "a guess, made by putting other elements into another crystal's structure, and relaxing or resizing it with learned potentials"}, "values": {"bulk_modulus_GPa": 29.0, "shear_modulus_GPa": 9.2, "young_modulus_GPa": 25.0, "poisson_ratio": 0.36, "elastically_stable": true, "elastic_constants_GPa": {"C11": 41.4, "C12": 27.9, "C13": 23.2, "C33": 33.2, "C44": 10.5, "C66": 12.8, "C16": -0.8}, "density_g_per_cm3": 4.36, "hydrostatic_bulk_modulus_GPa": 28.5, "bulk_modulus_bounds_GPa": [28.5, 29.4], "shear_modulus_bounds_GPa": [8.9, 9.5], "universal_anisotropy_index": 0.38, "bulk_over_shear_modulus": 3.14, "young_moduli_along_x_y_z_GPa": [19.7, 19.7, 17.7], "linear_compressibilities_along_x_y_z_per_TPa": [8.17, 8.17, 18.7], "longitudinal_sound_speed_km_per_s": 3.08, "transverse_sound_speed_km_per_s": 1.45, "mean_sound_speed_km_per_s": 1.64, "debye_temperature_K": 200, "minimum_lattice_thermal_conductivity_W_per_m_K": 0.56}, "ground_state": {"method": "r²SCAN", "program": "dft", "energy_above_hull_meV_per_atom": 63, "magnetic_order": "none"}, "notes_on_the_results": {"notes": ["The remaining notes are on the crystal's structure and ground state.", "Learned potentials relaxed some other structures of this formula and put them higher, and DFT didn't calculate them, so one may still be lower."]}, "run_times": {"this_property": ["r²SCAN relaxation in a fixed cell for the elastic constants, 5 runs (22 atoms, 4×4×4 k-mesh): from 15 s (3 steps) to 39 s (4 steps) on 16 vCPUs (AMD EPYC), summing to 2.4 min."]}}